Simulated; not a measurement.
{"formula": "Y3In4Ge", "space_group": "I4/mcm", "property": "orbital make-up of the electronic states", "method": {"name": "r²SCAN, with Löwdin's projections of the states", "program": "our DFT code", "known_error": "In our tests on 61 crystals, our DFT code and VASP agreed within 0.05 eV on a centre and 1 point on a share nine times in ten, but another choice of orbitals often changes a share by 10 to 60% of itself, and typically moves a centre by 0.1 eV, or by 0.3 for an early metal's d and 0.7 for a metal's p."}, "notes": ["Our DFT code projects the states on free atoms' orbitals, made orthogonal by Löwdin's method, and our own script averages over energy, so counts and shares are approximate.", "A shell's centre is the mean energy of the middle 80% of its filled states, over all its element's atoms, and its marks are the means around their 10% and 90% points. Its count includes its share of the bonds, so a formally empty shell has one too.", "Energies are from the Fermi level, and states are counted down to −17 eV. A shell may have gaps between its marks, so its centre is a mean and needn't be a level. Weight in a distant band can pull a mark far out, and the centre too.", "Densities of states are of both spins, and are converged to about 5%, except beside narrow peaks and in dips. Those at the Fermi level are averaged over about 0.1 eV, so beside a steep edge they take in its tail.", "The rest of the states lies in shells that aren't named, such as most elements' outer s, or in no orbital, as between the atoms. Most metals' empty p shells aren't projected on, so their neighbours' counts and shares take in part of that weight.", "The d shell of Y is wide enough to take in part of the neighbours' states, so its weight in the filled states and at the Fermi level can be too high.", "These states are calculated without spin–orbit coupling, which would split In 5p."], "structure": {"cell": {"a": 8.309, "c": 11.534}, "sites": [["Y", "4a", 0, 0, 0.25], ["Y", "8h", 0.1628, 0.6628, 0], ["In", "16l", 0.144, 0.644, 0.3219], ["Ge", "4c", 0, 0, 0]], "relaxed_in": "r²SCAN", "starting_structure": "a guess, made by putting other elements into another crystal's structure, and relaxing or resizing it with learned potentials"}, "values": {"filled_shells": {"Y 4d": {"electrons_per_atom": 2.2, "centre_eV": -1.91, "lower_mark_eV": -6.1, "upper_mark_eV": -0.3}, "In 5s": {"electrons_per_atom": 1.1, "centre_eV": -5.65, "lower_mark_eV": -8.3, "upper_mark_eV": -2.4}, "In 5p": {"electrons_per_atom": 2.1, "centre_eV": -2.59, "lower_mark_eV": -6.9, "upper_mark_eV": -0.6}, "Ge 4s": {"electrons_per_atom": 1.4, "centre_eV": -8.09, "lower_mark_eV": -8.8, "upper_mark_eV": -5.4}, "Ge 4p": {"electrons_per_atom": 2.8, "centre_eV": -1.84, "lower_mark_eV": -3.8, "upper_mark_eV": -0.5}}, "states_at_the_fermi_level_per_eV_per_atom": 0.47, "mean_states_per_eV_per_atom_in_ranges_from_the_fermi_level": {"−1.5 to 0 eV": 0.64, "−0.3 to 0 eV": 0.52, "0 to 0.3 eV": 0.37, "0 to 1.5 eV": 0.37}, "shares_at_the_fermi_level_percent": {"Y 4d": 48, "In 5p": 29, "Ge 4p": 17, "In 5s": 3, "the rest": 3}, "states_at_the_fermi_level_per_eV_per_atom_of_its_element": {"Y 4d": 0.6, "In 5s": 0.031, "In 5p": 0.27, "Ge 4s": 0.01, "Ge 4p": 0.63}}, "ground_state": {"method": "r²SCAN", "program": "our DFT code", "energy_above_hull_meV_per_atom": 42, "magnetic_order": "none"}, "notes_on_the_results": {"notes": ["Within 1.5 eV of the Fermi level the density of states, per eV and atom and averaged over about 0.1 eV, is highest (0.82) at −1.05 eV. It stays above half of that from −2.73 to +0.08 eV, which reaches beyond those 1.5 eV. Within 1.5 eV of the Fermi level it is lowest (0.12) at +1.00 eV."]}, "run_times": {"this_property": ["Our DFT code, r²SCAN single point with density of states (16 atoms, 6×6×6 k-mesh, 11×11×11 k-mesh for the density of states): 43 s on 16 vCPUs (AMD EPYC)."]}}